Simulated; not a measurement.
{"formula": "RhSi3P3", "space_group": "P2_1", "property": "Bader charges", "method": {"name": "r²SCAN, with Bader's analysis of the density", "program": "our DFT code", "known_error": "In our tests on over 100 crystals, our DFT code's and VASP's mean charges of an element differed by 0.01 e in the median, and by about 0.3 e at most, in perchlorates, where our DFT code's match a calculation with all the electrons."}, "notes": ["Sites are numbered by element in the order of the structure's list, and are given only where an element's atoms differ by 0.05 e or more.", "A Bader charge is not an oxidation state: in a salt it's usually smaller, and in an alloy it also counts how the atoms share the space.", "Our own script averages the atoms' charges, and gives any maximum of the density on a bond between two like atoms of a non-metal or metalloid to those atoms.", "The remaining notes are on the crystal's structure and ground state.", "The gap in r²SCAN is typically 20 to 30% too narrow, by our tests."], "caution": "The crystal's structure or ground state is in some doubt; see the notes after the results.", "values": {"mean_charges_e": {"Rh": -0.62, "Si": 1.59, "P": -1.38}, "charges_of_unlike_sites_e": {"Si1": 2.01, "Si2": 1.14, "Si3": 1.52, "Si4": 1.59, "Si5": 1.63, "Si6": 1.62, "P1": -1.38, "P2": -1.37, "P3": -1.41, "P4": -1.38, "P5": -1.09, "P6": -1.66}, "mean_basin_volumes_Å3": {"Rh": 18.1, "Si": 10.5, "P": 22.2}}, "structure": {"cell": {"a": 6.065, "b": 5.865, "c": 13.061, "beta": 90.02}, "sites": [["Rh", "2a", 0.012, 0, 0.3795], ["Rh", "2a", 0.4849, 0.0705, 0.8796], ["Si", "2a", 0.0626, 0.531, 0.9299], ["Si", "2a", 0.0849, 0.3751, 0.4515], ["Si", "2a", 0.1604, 0.5019, 0.1821], ["Si", "2a", 0.3739, 0.9655, 0.715], ["Si", "2a", 0.3719, 0.9456, 0.4279], ["Si", "2a", 0.4683, 0.9487, 0.1727], ["P", "2a", 0.0305, 0.1123, 0.6747], ["P", "2a", 0.1133, 0.1436, 0.9267], ["P", "2a", 0.1304, 0.1136, 0.2111], ["P", "2a", 0.3589, 0.5785, 0.6814], ["P", "2a", 0.4034, 0.6869, 0.9476], ["P", "2a", 0.4386, 0.5535, 0.4301]], "relaxed_in": "r²SCAN", "starting_structure": "a guess, made by putting other elements into another crystal's structure, and relaxing or resizing it with learned potentials"}, "ground_state": {"method": "r²SCAN", "program": "our DFT code", "energy_above_hull_meV_per_atom": 26, "magnetic_order": "none"}, "notes_on_the_results": {"notes": ["The remaining notes are on the crystal's structure and ground state.", "The crystal lies 26 meV per atom above another structure of this formula, one from our own calculations in space group Cm."]}, "run_times": {"this_property": ["Our DFT code, r²SCAN single point with Bader charges (28 atoms, 100 k-points): 27 s on 16 vCPUs (AMD EPYC)."]}}